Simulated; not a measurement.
{"formula": "Sc8RhGa3", "space_group": "P6_3mc", "property": "Bader charges", "method": {"name": "r²SCAN, with Bader's analysis of the density", "program": "our DFT code", "known_error": "In our tests on over 100 crystals, our DFT code's and VASP's mean charges of an element differed by 0.01 e in the median, and by about 0.3 e at most, in perchlorates, where our DFT code's match a calculation with all the electrons."}, "notes": ["A Bader charge is not an oxidation state: in a salt it's usually smaller, and in an alloy it also counts how the atoms share the space.", "Our own script averages the atoms' charges, and gives any maximum of the density on a bond between two like atoms of a non-metal or metalloid to those atoms.", "Electrons between the atoms, as in an electride, count as an atom's unless the density has a maximum there."], "caution": "The crystal's structure or ground state is in some doubt; see the notes after the results.", "values": {"mean_charges_e": {"Sc": 1.34, "Rh": -3.4, "Ga": -2.43}, "mean_basin_volumes_Å3": {"Sc": 13.3, "Rh": 36.4, "Ga": 34.3}}, "structure": {"cell": {"a": 9.429, "c": 6.371}, "sites": [["Sc", "2a", 0, 0, 0], ["Sc", "2b", "1/3", "2/3", 0.1203], ["Sc", "6c", 0.1711, 0.8289, 0.7733], ["Sc", "6c", 0.4715, 0.5285, 0.4825], ["Rh", "2b", "1/3", "2/3", 0.7159], ["Ga", "6c", 0.1642, 0.8358, 0.2379]], "relaxed_in": "r²SCAN", "starting_structure": "a guess, made by putting other elements into another crystal's structure, and relaxing or resizing it with learned potentials"}, "ground_state": {"method": "r²SCAN", "program": "our DFT code", "energy_above_hull_meV_per_atom": 0, "magnetic_order": "none"}, "notes_on_the_results": {"notes": ["The remaining notes are on the crystal's structure and ground state.", "The ground state's bands, in r²SCAN, touch or overlap only slightly, and that functional can close a real gap."]}, "run_times": {"this_property": ["Our DFT code, r²SCAN single point with Bader charges (24 atoms, 216 k-points): 37 s on 16 vCPUs (AMD EPYC)."]}}